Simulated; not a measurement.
{"formula": "Ra2SeS", "space_group": "R-3m", "property": "band gap", "method": {"name": "HSE06, without phonons or spin–orbit coupling, but for the values that name the coupling", "program": "dft", "known_error": "In our tests on 150 semiconductors to which it gave 1 to 4 eV, HSE06 missed the measured gap by 0.3 eV on average, and was up to about 1 eV too narrow in ionic ones."}, "notes": ["The change that spin–orbit coupling makes to the gap is from HSE06 made self-consistent with it.", "In our tests on 16 gaps under 4 eV, HSE06 with the coupling was 0.2 eV narrower than measured on average, and it can be 1 eV narrower in an ionic crystal.", "Coordinates of k are in the reciprocal axes of the conventional cell.", "The remaining notes are on the crystal's structure and ground state.", "Nearly all the compounds of Ra from which the hull is built are copies of like elements' compounds, so a missing competing phase is likelier than usual."], "values": {"band_gap_eV": 3.12, "gap_type": "indirect", "valence_top_at": "Γ", "conduction_bottom_at": "zone-boundary point k = (0, 0.5, 1)", "least_direct_gap_eV": 3.18, "least_direct_gap_at": "zone-boundary point k = (0, 0.5, 1)", "band_gap_with_spin_orbit_eV": 2.94, "gap_type_with_spin_orbit": "direct, or nearly so", "least_direct_gap_with_spin_orbit_eV": 2.94}, "structure": {"cell": {"a": 4.732, "c": 23.197}, "sites": [["Ra", "6c", 0, 0, 0.2473], ["Se", "3a", 0, 0, 0], ["S", "3b", 0, 0, 0.5]], "relaxed_in": "r²SCAN+rVV10", "starting_structure": "a guess, made by putting other elements into another crystal's structure, with its cell estimated from like compounds, by learned potentials and a fit to DFT's volumes"}, "ground_state": {"method": "r²SCAN+rVV10", "program": "dft", "energy_above_hull_meV_per_atom": 4, "band_gap_eV": 2.57, "band_gap_with_spin_orbit_eV": 2.41, "magnetic_order": "none"}, "run_times": {"this_property": ["HSE06 single point with band energies (4 atoms, 64 k-points, bands at 2 k-points): 15 s on 16 vCPUs (AMD EPYC).", "HSE06 single point (4 atoms, 36 k-points): 8 s on 16 vCPUs (AMD EPYC).", "HSE06+SOC single point (4 atoms, 36 k-points): 2.0 min on 16 vCPUs (AMD EPYC).", "Together these used 38 vCPU-minutes."]}}